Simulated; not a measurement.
{"property": "nucleation of a metal on a surface: a small cluster, flat against heaped", "metal": "Al", "atoms": 3, "substrate": "Ru(0001)", "series": ["Al clusters on Ru(0001), by the number of atoms", "Clusters of 3 atoms on Ru(0001), by the metal", "Clusters of 3 Al atoms, by the substrate"], "slab": "The slab was cut from the bulk crystal, and its lowest 32 atoms are held. Its cell has 64 atoms.", "method": "Plane-wave PAW DFT in our DFT code, with a dipole correction, a 3×3 k-mesh and 0.15 eV of Gaussian smearing, from which the energies are extrapolated to none. r²SCAN+rVV10 (cutoff 450 eV) chose the structures. RPBE (420 eV) and PBEsol (420 eV) relaxed those again wherever they give a value, with no wider search. Each of these has its own lattice constant, with r²SCAN+rVV10's c/a. In our DFT code each final energy had a search for lower electronic states with collinear spins, which doesn't try every magnetic order. There is no spin–orbit, zero-point or thermal term, and no vibrations were calculated. The free atom is in each method's lowest state, which needn't be the real atom's.", "search": "The learned potentials PET-MAD-S v1.6.0 and PET-OMat-S v1.0.0 (with D3) relaxed 200 random, grown and altered starts, and any that split or came within 4.3 Å of its periodic image was dropped. r²SCAN+rVV10 at 450 eV on a 2×2 k-mesh shifted off Γ began to relax 5 of their low structures, and went on with 2, of which 2 had the full settings. A potential also chose some of the relaxations' steps, but every structure here ends on DFT's own forces (at most 0.06 eV/Å, or 0.08 in the other relaxed methods).", "definitions": "A cluster is heaped if an atom sits on top of others, or stands over 1.2 Å above one and clearly further from the slab, so an upright one counts. Any other is called flat, and can be tilted, puckered or even three-dimensional. Either may be a saddle. One under which a bond of the slab has parted counts apart, as reacted. Reactions, alloying and defects weren't searched for. But for their difference, the energies are of the lower of flat and heaped, and a positive binding is a gain.", "known_errors": "This method missed our own marks against measurements. In r²SCAN+rVV10, dimers' binding on metals had a median error of 47% (0.09 eV; always guessing the measured median gives 34%), too strong in 6 of 14, with the right sign in 10 of 11 changes over 0.1 eV. Lone atoms' binding, nearly all on metals, had a median error of 26% (0.53 eV; always guessing the measured median gives 15%), too strong in 21 of 26, with the right sign in 48 of 62 changes over 0.1 eV. Whether the flat cluster of six is the lower gave the observed wetting in 50 of 59 pairs, and wrongly said 'wets' in 9 and 'does not wet' in 0, while guessing that metals alone are wetted gets 50. No nitride, silica or passivated face was among these. A search of twice the effort from another seed, on 25 random pairs of this sort, ended over 0.1 eV lower for 8 of 129 structures and as much higher for 1 (by at most 1.2 eV, or 11% of that one's binding against free atoms). It found 6 forms that the first hadn't, and missed 3. With a denser mesh (and a metal one layer thicker) or a wider sheet, the binding per atom of 12 clusters of four against free atoms moved by at most 0.09 eV (2%). Heaped less flat moved by at most 0.11 eV (10% of its mean size), but for one case whose new search missed the lowest heap, by 2.0 eV.", "doubts": ["Some of these results are doubtful; see the notes after them."], "energies_eV": {"binding per atom, against lone adatoms": {"r²SCAN+rVV10": 0.16, "RPBE": 0.16, "PBEsol": 0.17}, "binding of the last atom, against a lone adatom": {"r²SCAN+rVV10": 0.5, "RPBE": 0.48, "PBEsol": 0.51}, "energy per atom over the bulk metal": {"r²SCAN+rVV10": -0.92, "RPBE": -0.74, "PBEsol": -0.86}, "binding per atom, against free atoms": {"r²SCAN+rVV10": 4.66, "RPBE": 3.9, "PBEsol": 4.67}}, "agreement_on_the_sign": {"binding per atom, against lone adatoms": "all 3 methods agree"}, "forms_not_found": {"heaped": "The potentials' search gave no heaped structure, so DFT tried none."}, "structures_in_r²SCAN+rVV10": {"surface_cell_ang": [[10.79, 0.0], [5.39, 9.34]], "flat": {"shape": "planar", "raised_atoms": 0, "distances_between_neighbours_ang": [2.73, 2.73, 2.74], "each_atom's_nearest_in_the_slab_ang": ["Ru 2.50, Ru 2.52, Ru 2.52", "Ru 2.51, Ru 2.52, Ru 2.52", "Ru 2.51, Ru 2.52, Ru 2.52"], "heights_over_the_clean_slab's_highest_atom_but_H_ang": [1.98, 1.98, 1.98], "largest_move_of_a_slab_atom_but_H_ang": 0.08, "bader_charge_e": 3.39, "atoms'_Hirshfeld_moments_muB": [0.0, 0.0, 0.0], "moment_of_the_cell_muB": 0.0, "work_function_eV": 4.59, "binding_within_the_cluster_lifted_off_and_frozen_eV": 3.98, "binding_of_that_frozen_cluster_to_the_slab_eV": 10.01, "distance_to_its_periodic_image_ang": 8.1, "atoms_from_its_middle_ang": ["Al -1.37 -0.79 0.00", "Al 0.00 1.58 0.00", "Al 1.37 -0.79 0.00"], "nearest_slab_atoms_ang": ["Ru -2.75 -1.59 -1.93", "Ru 0.00 3.18 -1.93", "Ru 2.75 -1.59 -1.93", "Ru 1.40 0.81 -1.95", "Ru -1.40 0.81 -1.95", "Ru 0.00 -1.61 -1.95"]}}, "lone_adatom": {"binding_against_the_free_atom_eV": {"r²SCAN+rVV10": 4.5, "RPBE": 3.74, "PBEsol": 4.5}, "in_r²SCAN+rVV10": {"each_atom's_nearest_in_the_slab_ang": ["Ru 2.46, Ru 2.46, Ru 2.46"], "heights_over_the_clean_slab's_highest_atom_but_H_ang": [1.84], "largest_move_of_a_slab_atom_but_H_ang": 0.1, "bader_charge_e": 1.17, "atoms'_Hirshfeld_moments_muB": [0.0], "moment_of_the_cell_muB": 0.0, "work_function_eV": 4.79}}, "free_atom's_unpaired_electrons": {"r²SCAN+rVV10": 1.0, "RPBE": 1.0, "PBEsol": 1.0, "r²SCAN+rVV10 in VASP": 1.0}, "bulk_metal_cohesive_energy_eV": {"r²SCAN+rVV10": 3.74, "RPBE": 3.16, "PBEsol": 3.81}, "clean_slab_in_r²SCAN+rVV10": {"work_function_eV": 5.15}, "other_runs": "Those of the lone adatom, the clean slab and the other references are in this pair's record of two atoms, and each smaller cluster's in its own.", "notes_on_the_results": {"doubts": ["The program questioned the state or energy of the flat cluster of 2 in r²SCAN+rVV10 (unconfirmed_nonmagnetic_state)."]}, "run_times": ["search for a cluster's structures on the learned potential PET-MAD-S v1.6.0 (67 atoms): 430 s on 8 vCPUs (AMD EPYC).", "search for a cluster's structures on the learned potential PET-OMat-S v1.0.0 (67 atoms): 293 s on 8 vCPUs (AMD EPYC).", "r²SCAN+rVV10 points of a first look at a cluster (first steps chosen on PET-MAD-S v1.6.0, corrected to them), in our DFT code, 3 runs (67 atoms): 105 to 142 s each on 8 vCPUs (AMD EPYC, Intel Xeon).", "r²SCAN+rVV10 points of a first look at a cluster (first steps chosen on PET-OMat-S v1.0.0, corrected to them), in our DFT code, 2 runs (67 atoms): 104 to 106 s each on 8 vCPUs (AMD EPYC, Intel Xeon).", "r²SCAN+rVV10 points that relax a cluster, with the search for lower states (first steps chosen on PET-MAD-S v1.6.0, corrected to them), in our DFT code (67 atoms): 1,445 s on 16 vCPUs (AMD EPYC).", "r²SCAN+rVV10 points that relax a cluster, with the search for lower states (first steps chosen on PET-OMat-S v1.0.0, corrected to them), in our DFT code (67 atoms): 1,743 s on 16 vCPUs (AMD EPYC).", "RPBE points that relax a cluster, with the search for lower states (first steps chosen on PET-MAD-S v1.6.0, corrected to them), in our DFT code (67 atoms): 261 s on 16 vCPUs (AMD EPYC).", "PBEsol points that relax a cluster, with the search for lower states (first steps chosen on PET-MAD-S v1.6.0, corrected to them), in our DFT code (67 atoms): 319 s on 16 vCPUs (AMD EPYC).", "r²SCAN+rVV10 single points of a cluster lifted off its slab, with the search for lower states, in our DFT code (3 atoms): 194 s on 8 vCPUs (AMD EPYC)."]}